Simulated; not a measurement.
{"formula": "MgNb3Se6", "space_group": "P6_322", "property": "orbital make-up of the electronic states", "method": {"name": "r²SCAN, with Löwdin's projections of the states", "program": "our DFT code", "known_error": "In our tests on 61 crystals, our DFT code and VASP agreed within 0.05 eV on a centre and 1 point on a share nine times in ten, but another choice of orbitals often changes a share by 10 to 60% of itself, and typically moves a centre by 0.1 eV, or by 0.3 for an early metal's d and 0.7 for a metal's p."}, "notes": ["Our DFT code projects the states on free atoms' orbitals, made orthogonal by Löwdin's method, and our own script averages over energy, so counts and shares are approximate.", "A shell's centre is the mean energy of the middle 80% of its filled states, over all its element's atoms, and its marks are the means around their 10% and 90% points. Its count includes its share of the bonds, so a formally empty shell has one too.", "Energies are from the Fermi level, and states are counted down to −17 eV. A shell may have gaps between its marks, so its centre is a mean and needn't be a level. Weight in a distant band can pull a mark far out, and the centre too.", "Densities of states are of both spins, and are converged to about 5%, except beside narrow peaks and in dips. Those at the Fermi level are averaged over about 0.1 eV, so beside a steep edge they take in its tail.", "The rest of the states lies in shells that aren't named, such as most elements' outer s, or in no orbital, as between the atoms. Most metals' empty p shells aren't projected on, so their neighbours' counts and shares take in part of that weight.", "These states are calculated without spin–orbit coupling, which would split Se 4p."], "structure": {"cell": {"a": 6.068, "c": 13.485}, "sites": [["Mg", "2c", "1/3", "2/3", 0.25], ["Nb", "2a", 0, 0, 0], ["Nb", "4f", "1/3", "2/3", 0.5003], ["Se", "12i", 0.0043, 0.3333, 0.8772]], "relaxed_in": "r²SCAN", "starting_structure": "a guess, made by putting other elements into another crystal's structure, and relaxing or resizing it with learned potentials"}, "values": {"filled_shells": {"Nb 4d": {"electrons_per_atom": 4.2, "centre_eV": -2.59, "lower_mark_eV": null, "upper_mark_eV": -0.3}, "Se 4p": {"electrons_per_atom": 4.5, "centre_eV": -3.39, "lower_mark_eV": -5.4, "upper_mark_eV": -1.6}}, "states_at_the_fermi_level_per_eV_per_atom": 0.37, "mean_states_per_eV_per_atom_in_ranges_from_the_fermi_level": {"−1.5 to 0 eV": 0.4, "−0.3 to 0 eV": 0.54, "0 to 0.3 eV": 0.27, "0 to 1.5 eV": 0.078}, "shares_at_the_fermi_level_percent": {"Nb 4d": 79, "Se 4p": 17, "the rest": 4}, "states_at_the_fermi_level_per_eV_per_atom_of_its_element": {"Nb 4d": 0.98, "Se 4p": 0.1}}, "ground_state": {"method": "r²SCAN", "program": "our DFT code", "energy_above_hull_meV_per_atom": 0, "magnetic_order": "none"}, "notes_on_the_results": {"notes": ["Part of Nb 4d lies far down, among the s bands, which pull its lower mark down to −7.9 eV, so that isn't given as a value.", "Within 1.5 eV of the Fermi level the density of states, per eV and atom and averaged over about 0.1 eV, is highest (1.06) at −0.45 eV. It stays above half of that from −0.62 to −0.12 eV. Unaveraged, it is under 0.002, as in a gap or a very light band, from about +0.78 to +1.28 eV."]}, "run_times": {"this_property": ["Our DFT code, r²SCAN single point with density of states (20 atoms, 147 k-points, 845-point k-mesh for the density of states): 92 s on 16 vCPUs (Intel Xeon)."]}}